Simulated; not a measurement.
{"material": "P4₂/mmc PtS(101) on Fm-3m CaF₂(111)", "family": "junctions of semiconductors and insulators", "design": {"substrate": "CaF2", "film": "PtS", "fit": 1}, "method": "One abrupt interface between two stoichiometric slabs in vacuum, at 0 K, with the film strained to the substrate. Each crystal was relaxed beforehand in r²SCAN+rVV10 in VASP. The learned potential PET-MAD ranked its faces and endings, and with D3 chose the arrangement, and but for a ferromagnet set the film's thinning and inner displacements and each slab's far face, which DFT holds as they are. r²SCAN+rVV10 in our DFT code (PAW, 480 eV, dipole correction) relaxed up to 6 Å on each side of the interface, and the same atoms of each slab alone, for up to three pairs of endings. The values are those of the pair with the highest work of separation less what its two cuts cost in the potential. Band edges are those of the unstrained bulk crystals in HSE06, plus any spin–orbit shift from r²SCAN in VASP, lined up by the atoms' potentials in each slab's middle, and followed to the interface along any field there.", "check_against_measurements": {"summary": "The valence offsets were compared with published measurements on 103 pairs, whatever face was measured, and the conduction offsets on 40, many of them derived from measured gaps. They were 0.91 and 0.93 eV off (root mean square). Half of the valence offsets were within 0.38 eV, but 19 missed by over 1 eV, and the worst by 3.9 eV. Sorted afterwards, those with a face that is said to be made neutral by a partly filled plane, or with a warning of a field, did no better than predicting no change, and those with a gap of over 6 eV were about 1.2 eV off. The work and the dipole are unchecked. About a fifth of the library was added after this comparison: most of its magnets, ordered alloys and semimetals, every crystal of over 24 atoms, and those with Pr, Nd or a noble gas.", "properties": {"valence offset": {"bar": "missed, with a mean error in a change of 0.92 eV, against a bar of 0.35 and 1.76 for predicting no change", "least_change_taken_as_resolved": "0.95 eV"}, "conduction offset": {"bar": "missed, with a mean error in a change of 0.70 eV, against a bar of 0.35 and 1.42 for predicting no change", "least_change_taken_as_resolved": "0.95 eV"}}}, "known_limit": "Our DFT code often warns that a k-mesh, which is shifted off Γ, lacks the crystal's symmetry. For 107 bulk crystals with that warning, the HSE06 gaps were within 0.1 eV of VASP's. Its effect on the slabs is untested.", "warnings": ["Nothing tests whether the two crystals would react, or whether this interface could be grown. Other faces, endings or oxygen contents can give very different values."], "caution": "Some of these results are doubtful; see the notes after them.", "substrate": {"formula": "CaF2", "space_group": "Fm-3m", "lattice_lengths_A": [5.427, 5.427, 5.427], "face": "(111)", "cells_in_the_ending": 1, "outer_planes_before_relaxing": "F, Ca at 0.8 Å, F at 1.6 Å", "hse06_gap_eV": 9.49, "spin_orbit_coupling_included": false, "bare_ionisation_energy_eV": 9.65, "bare_electron_affinity_eV": 0.16}, "film": {"formula": "PtS", "space_group": "P4_2/mmc", "lattice_lengths_A": [3.476, 3.476, 6.121], "face": "(101)", "cells_in_the_ending": 1, "outer_planes_before_relaxing": "S, Pt₂ at 0.8 Å, S at 1.5 Å", "hse06_gap_eV": 1.57, "spin_orbit_coupling_included": true, "bare_ionisation_energy_eV": 6.15, "bare_electron_affinity_eV": 4.59}, "fit": "4 cells of PtS(101) on 7 of CaF₂(111), with [010] along [1-21], in 89.3 Å² and 254 atoms; the film is strained by −4.4% and −4.6% in the plane and +5.5% along its normal", "values": {"valence_offset_eV": 4.48, "conduction_offset_eV": -3.44, "work_of_separation_J_per_m2": 0.6, "shortest_distance_across_A": 2.07, "interface_dipole_eV": 0.98, "alignment": "straddling (type I), with the lower conduction edge in PtS and the higher valence edge in PtS"}, "standard_errors": {}, "definitions": {"valence_offset_eV": "The film's valence edge less the substrate's.", "conduction_offset_eV": "The film's conduction edge less the substrate's.", "work_of_separation_J_per_m2": "The energy to part the interface into two relaxed slabs, with the film still strained.", "shortest_distance_across_A": "The shortest distance between an atom of the substrate and one of the film.", "interface_dipole_eV": "How far joining raises the film's levels against the substrate's, from where a common vacuum level puts them."}, "search": ["the learned potential PET-MAD, with D3's dispersion, relaxed 32 placings, and has a work of separation of 0.74 J/m² for this one", "CaF₂ ends, before relaxing and in one cell of its face, in F, Ca at 0.8 Å, F at 1.6 Å", "PtS ends, before relaxing and in one cell of its face, in S, Pt₂ at 0.8 Å, S at 1.5 Å"], "other_endings": [], "bonding": "shortest distance across 2.07 Å (Pt–F, the film's atom first); contacts within 1.17 times their covalent radii and 0.7 Å of both atoms' shortest: Pt–F 4.5 per nm² at 2.07–2.18 Å, S–Ca 5.6 per nm² at 2.93–3.26 Å, Pt–Ca 1.1 per nm² at 3.40 Å", "structure": {"cell_A": [[0.0, 6.647, 0.0], [-13.431, -3.323, 0.0], [0.0, 0.0, 57.6]], "symbols": "F Ca F F Ca F F Ca F F Ca F F Ca F F Ca F F Ca F F Ca F F Ca F F Ca F F Ca F F Ca F F Ca F F Ca F F Ca F F Ca F F Ca F F Ca F F Ca F F Ca F F Ca F F Ca F F Ca F F Ca F F Ca F F Ca F F Ca F F Ca F F Ca F F Ca F F Ca F F Ca F F Ca F F Ca F F Ca F F Ca F F Ca F F Ca F F Ca F F Ca F F Ca F F Ca F S Pt Pt S S Pt Pt S S Pt Pt S S Pt Pt S S Pt Pt S S Pt Pt S S Pt Pt S S Pt Pt S S Pt Pt S S Pt Pt S S Pt Pt S S Pt Pt S S Pt Pt S S Pt Pt S S Pt Pt S S Pt Pt S S Pt Pt S S Pt Pt S S Pt Pt S S Pt Pt S S Pt Pt S S Pt Pt S S Pt Pt S S Pt Pt S S Pt Pt S S Pt Pt S S Pt Pt S S Pt Pt S S Pt Pt S S Pt Pt S S Pt Pt S S Pt Pt S", "substrate_atoms": 126, "positions_from_the_learned_potential_A": [[-11.51, 0.0, 7.29], [-9.59, 1.11, 8.1], [-11.51, 2.22, 8.89], [-9.59, 1.11, 10.43], [-11.52, 2.21, 11.21], [-11.51, -0.0, 12.0], [-11.51, 2.22, 13.57], [-11.51, -0.0, 14.36], [-9.59, 1.11, 15.14], [-11.51, -0.0, 16.71], [-9.59, 1.11, 17.49], [-11.51, 2.22, 18.27], [-9.6, 1.18, 19.86], [-11.52, 2.23, 20.61], [-11.53, 0.06, 21.42], [-11.25, 2.33, 23.02], [-11.78, 0.15, 23.72], [-12.2, 1.73, 25.33], [-7.67, 0.0, 7.29], [-5.75, 1.11, 8.1], [-7.67, 2.22, 8.89], [-5.76, 1.11, 10.43], [-7.68, 2.21, 11.21], [-7.67, -0.0, 12.0], [-7.67, 2.22, 13.57], [-7.67, 0.0, 14.36], [-5.76, 1.11, 15.14], [-7.67, 0.0, 16.71], [-5.76, 1.11, 17.49], [-7.67, 2.22, 18.27], [-5.78, 1.12, 19.89], [-7.68, 2.25, 20.65], [-7.8, 0.01, 21.45], [-7.73, 2.09, 23.13], [-7.67, -0.02, 23.8], [-5.47, 1.55, 25.15], [-9.59, 3.33, 7.29], [-7.67, 4.43, 8.1], [-9.59, -1.11, 8.89], [-7.67, 4.43, 10.43], [-9.6, -1.11, 11.21], [-9.59, 3.32, 12.0], [-9.59, -1.11, 13.57], [-9.59, 3.32, 14.36], [-7.67, 4.43, 15.14], [-9.59, 3.32, 16.71], [-7.67, 4.43, 17.49], [-9.59, -1.11, 18.27], [-7.67, 4.46, 19.84], [-9.61, -1.04, 20.59], [-9.52, 3.47, 21.48], [-9.78, -0.87, 23.22], [-9.46, 3.51, 23.73], [-7.54, 4.45, 24.04], [-3.83, 0.0, 7.29], [-1.92, 1.11, 8.1], [-3.83, 2.22, 8.89], [-1.92, 1.11, 10.43], [-3.84, 2.21, 11.21], [-3.84, -0.0, 12.0], [-3.84, 2.22, 13.57], [-3.84, 0.0, 14.36], [-1.92, 1.11, 15.14], [-3.84, 0.0, 16.71], [-1.92, 1.11, 17.49], [-3.84, 2.22, 18.27], [-1.89, 1.07, 19.84], [-3.85, 2.17, 20.61], [-3.75, -0.06, 21.38], [-4.01, 2.03, 22.96], [-3.96, -0.04, 23.87], [-1.87, 0.57, 23.57], [-5.75, 3.33, 7.29], [-3.84, 4.43, 8.1], [-5.75, -1.11, 8.89], [-3.84, 4.43, 10.43], [-5.76, -1.11, 11.21], [-5.76, 3.32, 12.0], [-5.76, -1.11, 13.57], [-5.76, 3.32, 14.36], [-3.84, 4.43, 15.14], [-5.76, 3.32, 16.71], [-3.84, 4.43, 17.49], [-5.76, -1.11, 18.27], [-3.84, 4.39, 19.85], [-5.74, -1.09, 20.61], [-5.81, 3.37, 21.48], [-5.8, -0.72, 22.86], [-5.58, 3.49, 23.75], [-5.34, 5.24, 25.27], [-13.43, -3.32, 7.29], [-11.51, -2.22, 8.1], [-13.43, -1.11, 8.89], [-11.51, -2.22, 10.43], [-0.0, 2.21, 11.21], [-13.43, 3.32, 12.0], [-13.43, -1.11, 13.57], [0.0, 0.0, 14.36], [-11.51, -2.22, 15.14], [0.0, 0.0, 16.71], [-11.51, -2.22, 17.49], [-13.43, -1.11, 18.27], [-11.5, -2.21, 19.87], [-13.43, -1.15, 20.59], [-13.42, 3.22, 21.46], [-13.28, -1.28, 22.94], [-13.23, 3.26, 23.84], [-11.96, -1.8, 25.11], [-1.91, 3.33, 7.29], [-13.43, 1.11, 8.1], [-1.91, 5.54, 8.89], [-13.43, 1.11, 10.43], [-1.92, 5.54, 11.21], [-1.92, 3.32, 12.0], [-1.92, 5.54, 13.57], [-1.92, 3.32, 14.36], [-13.43, 1.11, 15.14], [-1.92, 3.32, 16.71], [0.0, 4.43, 17.49], [-1.92, 5.54, 18.27], [-13.43, 1.08, 19.84], [-1.91, 5.5, 20.6], [-1.92, 3.25, 21.37], [-3.52, 4.49, 23.36], [-1.96, 2.91, 23.58], [-0.42, 4.5, 23.42], [-4.2, 1.75, 50.31], [-5.45, 0.09, 49.32], [-2.17, 1.75, 49.3], [-6.75, 1.75, 48.44], [-2.73, 1.74, 47.11], [-4.01, 0.08, 46.22], [-7.35, 1.75, 46.19], [-5.26, 1.75, 45.27], [-1.23, 1.74, 43.95], [-2.48, 0.08, 43.03], [-5.83, 1.74, 43.03], [-3.73, 1.74, 42.11], [-6.3, 1.74, 40.76], [-7.55, 0.08, 39.84], [-4.2, 1.74, 39.84], [-2.09, 1.74, 38.92], [-4.67, 1.74, 37.57], [-5.92, 0.08, 36.65], [-2.56, 1.74, 36.65], [-7.17, 1.74, 35.73], [-3.03, 1.74, 34.39], [-4.28, 0.08, 33.47], [-7.64, 1.74, 33.47], [-5.53, 1.74, 32.55], [-1.5, 1.74, 31.22], [-2.75, 0.08, 30.25], [-6.11, 1.73, 30.3], [-4.03, 1.75, 29.32], [-6.74, 1.71, 28.09], [-8.04, 0.05, 27.24], [-4.66, 1.71, 27.15], [-2.56, 1.77, 26.24], [-10.92, -1.58, 50.31], [-12.16, 3.41, 49.32], [-8.89, -1.57, 49.3], [-0.03, 1.75, 48.44], [-9.45, -1.58, 47.11], [-10.73, 3.41, 46.22], [-0.64, 1.75, 46.19], [-11.98, -1.58, 45.27], [-7.94, -1.58, 43.95], [-9.19, 3.4, 43.03], [-12.55, -1.58, 43.03], [-10.44, -1.58, 42.11], [-13.02, -1.58, 40.76], [-0.84, 0.08, 39.84], [-10.91, -1.58, 39.84], [-8.8, -1.58, 38.92], [-11.38, -1.58, 37.57], [-12.63, 3.4, 36.65], [-9.27, -1.58, 36.65], [-0.45, 1.74, 35.73], [-9.74, -1.58, 34.39], [-10.99, 3.4, 33.47], [-0.92, 1.74, 33.47], [-12.24, -1.58, 32.55], [-8.21, -1.58, 31.22], [-9.46, 3.41, 30.25], [-12.83, -1.58, 30.31], [-10.75, -1.57, 29.35], [-0.02, 1.76, 28.1], [-1.31, 0.1, 27.26], [-11.35, -1.61, 27.18], [-9.28, -1.62, 26.27], [-4.2, 5.07, 50.31], [-5.45, 3.41, 49.32], [-2.17, 5.07, 49.3], [-6.75, -1.57, 48.44], [-2.73, 5.07, 47.11], [-4.01, 3.41, 46.22], [-7.35, -1.58, 46.19], [-5.26, 5.07, 45.27], [-1.23, 5.06, 43.95], [-2.48, 3.4, 43.03], [-5.83, 5.07, 43.03], [-3.73, 5.07, 42.11], [-6.3, 5.06, 40.76], [-7.55, 3.4, 39.84], [-4.2, 5.07, 39.84], [-2.09, 5.07, 38.92], [-4.67, 5.06, 37.57], [-5.92, 3.4, 36.65], [-2.56, 5.07, 36.65], [-7.17, -1.58, 35.73], [-3.03, 5.06, 34.39], [-4.28, 3.4, 33.47], [-7.64, -1.58, 33.47], [-5.53, 5.07, 32.55], [-1.5, 5.07, 31.22], [-2.74, 3.4, 30.25], [-6.12, 5.06, 30.31], [-4.03, 5.06, 29.36], [-6.74, -1.6, 28.09], [-8.03, 3.37, 27.26], [-4.61, 5.1, 27.2], [-2.53, 5.09, 26.23], [-10.92, 1.75, 50.31], [-12.16, 0.09, 49.32], [-8.89, 1.75, 49.3], [-0.03, 5.07, 48.44], [-9.45, 1.74, 47.11], [-10.73, 0.08, 46.22], [-0.64, 5.07, 46.19], [-11.98, 1.75, 45.27], [-7.94, 1.74, 43.95], [-9.19, 0.08, 43.03], [-12.55, 1.74, 43.03], [-10.44, 1.74, 42.11], [-13.02, 1.74, 40.76], [-0.84, 3.4, 39.84], [-10.91, 1.74, 39.84], [-8.8, 1.74, 38.92], [-11.38, 1.74, 37.57], [-12.63, 0.08, 36.65], [-9.27, 1.74, 36.65], [-0.45, 5.07, 35.73], [-9.74, 1.74, 34.39], [-10.99, 0.08, 33.47], [-0.92, 5.07, 33.47], [-12.24, 1.74, 32.55], [-8.21, 1.75, 31.22], [-9.46, 0.09, 30.26], [-12.83, 1.75, 30.32], [-10.74, 1.75, 29.36], [-0.02, 5.09, 28.11], [-1.33, 3.43, 27.29], [-11.35, 1.74, 27.21], [-9.28, 1.72, 26.17]], "relaxed_positions_A": [[-11.51, 0.0, 7.29], [-9.59, 1.11, 8.1], [-11.51, 2.22, 8.89], [-9.59, 1.11, 10.43], [-11.52, 2.21, 11.21], [-11.51, -0.0, 12.0], [-11.51, 2.22, 13.57], [-11.51, 0.0, 14.36], [-9.59, 1.11, 15.14], [-11.51, 0.0, 16.71], [-9.59, 1.11, 17.49], [-11.51, 2.22, 18.27], [-9.61, 1.18, 19.84], [-11.52, 2.24, 20.61], [-11.54, 0.06, 21.39], [-11.27, 2.34, 22.98], [-11.78, 0.15, 23.7], [-12.18, 1.73, 25.28], [-7.67, 0.0, 7.29], [-5.75, 1.11, 8.1], [-7.67, 2.22, 8.89], [-5.76, 1.11, 10.43], [-7.68, 2.21, 11.21], [-7.67, -0.0, 12.0], [-7.67, 2.22, 13.57], [-7.67, 0.0, 14.36], [-5.76, 1.11, 15.14], [-7.67, 0.0, 16.71], [-5.76, 1.11, 17.49], [-7.67, 2.22, 18.27], [-5.79, 1.13, 19.86], [-7.68, 2.24, 20.66], [-7.78, 0.01, 21.4], [-7.76, 2.06, 23.09], [-7.65, -0.02, 23.83], [-5.47, 1.53, 25.09], [-9.59, 3.33, 7.29], [-7.67, 4.43, 8.1], [-9.59, -1.11, 8.89], [-7.67, 4.43, 10.43], [-9.6, -1.11, 11.21], [-9.59, 3.32, 12.0], [-9.59, -1.11, 13.57], [-9.59, 3.32, 14.36], [-7.67, 4.43, 15.14], [-9.59, 3.32, 16.71], [-7.67, 4.43, 17.49], [-9.59, -1.11, 18.27], [-7.67, 4.45, 19.82], [-9.6, -1.04, 20.61], [-9.53, 3.46, 21.44], [-9.78, -0.85, 23.16], [-9.47, 3.51, 23.71], [-7.55, 4.46, 23.82], [-3.83, 0.0, 7.29], [-1.92, 1.11, 8.1], [-3.83, 2.22, 8.89], [-1.92, 1.11, 10.43], [-3.84, 2.21, 11.21], [-3.84, -0.0, 12.0], [-3.84, 2.22, 13.57], [-3.84, 0.0, 14.36], [-1.92, 1.11, 15.14], [-3.84, 0.0, 16.71], [-1.92, 1.11, 17.49], [-3.84, 2.22, 18.27], [-1.88, 1.07, 19.81], [-3.86, 2.17, 20.61], [-3.76, -0.04, 21.31], [-4.01, 2.02, 22.93], [-3.95, -0.04, 23.87], [-1.88, 0.56, 23.45], [-5.75, 3.33, 7.29], [-3.84, 4.43, 8.1], [-5.75, -1.11, 8.89], [-3.84, 4.43, 10.43], [-5.76, -1.11, 11.21], [-5.76, 3.32, 12.0], [-5.76, -1.11, 13.57], [-5.76, 3.32, 14.36], [-3.84, 4.43, 15.14], [-5.76, 3.32, 16.71], [-3.84, 4.43, 17.49], [-5.76, -1.11, 18.27], [-3.85, 4.39, 19.83], [-5.74, -1.08, 20.61], [-5.8, 3.38, 21.46], [-5.78, -0.62, 22.83], [-5.59, 3.47, 23.72], [-5.36, 5.21, 25.22], [-13.43, -3.32, 7.29], [-11.51, -2.22, 8.1], [-13.43, -1.11, 8.89], [-11.51, -2.22, 10.43], [-0.0, 2.21, 11.21], [-13.43, 3.32, 12.0], [-13.43, -1.11, 13.57], [0.0, 0.0, 14.36], [-11.51, -2.22, 15.14], [0.0, 0.0, 16.71], [-11.51, -2.22, 17.49], [-13.43, -1.11, 18.27], [-11.5, -2.21, 19.85], [-13.43, -1.15, 20.6], [-13.41, 3.24, 21.42], [-13.29, -1.27, 22.93], [-13.25, 3.27, 23.85], [-11.93, -1.81, 25.06], [-1.91, 3.33, 7.29], [-13.43, 1.11, 8.1], [-1.91, 5.54, 8.89], [-13.43, 1.11, 10.43], [-1.92, 5.54, 11.21], [-1.92, 3.32, 12.0], [-1.92, 5.54, 13.57], [-1.92, 3.32, 14.36], [-13.43, 1.11, 15.14], [-1.92, 3.32, 16.71], [0.0, 4.43, 17.49], [-1.92, 5.54, 18.27], [-13.43, 1.09, 19.82], [-1.91, 5.5, 20.63], [-1.92, 3.24, 21.34], [-3.53, 4.5, 23.27], [-1.96, 2.93, 23.56], [-0.42, 4.52, 23.35], [-4.21, 1.74, 50.28], [-5.45, 0.08, 49.29], [-2.18, 1.74, 49.28], [-6.75, 1.74, 48.41], [-2.73, 1.74, 47.08], [-4.02, 0.08, 46.19], [-7.36, 1.74, 46.16], [-5.27, 1.74, 45.24], [-1.23, 1.73, 43.92], [-2.48, 0.07, 43.0], [-5.84, 1.74, 43.0], [-3.73, 1.74, 42.08], [-6.31, 1.73, 40.73], [-7.56, 0.07, 39.81], [-4.2, 1.74, 39.81], [-2.09, 1.74, 38.89], [-4.67, 1.73, 37.55], [-5.92, 0.07, 36.63], [-2.56, 1.74, 36.63], [-7.17, 1.74, 35.71], [-3.03, 1.73, 34.36], [-4.28, 0.07, 33.44], [-7.64, 1.74, 33.44], [-5.53, 1.74, 32.52], [-1.49, 1.73, 31.17], [-2.75, 0.07, 30.2], [-6.1, 1.72, 30.26], [-4.02, 1.73, 29.28], [-6.73, 1.69, 28.05], [-8.02, 0.03, 27.21], [-4.65, 1.68, 27.11], [-2.55, 1.75, 26.2], [-10.92, -1.58, 50.28], [-12.17, 3.4, 49.29], [-8.89, -1.58, 49.28], [-0.04, 1.74, 48.41], [-9.45, -1.59, 47.08], [-10.73, 3.4, 46.19], [-0.64, 1.74, 46.16], [-11.98, -1.58, 45.24], [-7.95, -1.59, 43.92], [-9.2, 3.39, 43.0], [-12.55, -1.59, 43.0], [-10.45, -1.59, 42.08], [-13.02, -1.59, 40.73], [-0.84, 0.07, 39.81], [-10.92, -1.59, 39.81], [-8.81, -1.59, 38.89], [-11.39, -1.59, 37.55], [-12.64, 3.39, 36.63], [-9.28, -1.59, 36.63], [-0.46, 1.74, 35.71], [-9.75, -1.59, 34.36], [-11.0, 3.39, 33.44], [-0.92, 1.74, 33.44], [-12.25, -1.59, 32.52], [-8.21, -1.59, 31.18], [-9.46, 3.4, 30.21], [-12.82, -1.59, 30.27], [-10.74, -1.59, 29.3], [-0.0, 1.74, 28.05], [-1.29, 0.08, 27.21], [-11.33, -1.64, 27.13], [-9.25, -1.64, 26.22], [-4.21, 5.06, 50.28], [-5.45, 3.4, 49.29], [-2.18, 5.07, 49.28], [-6.75, -1.58, 48.41], [-2.73, 5.06, 47.08], [-4.02, 3.4, 46.19], [-7.36, -1.58, 46.16], [-5.27, 5.06, 45.24], [-1.23, 5.06, 43.92], [-2.48, 3.39, 43.0], [-5.84, 5.06, 43.0], [-3.73, 5.06, 42.08], [-6.31, 5.06, 40.73], [-7.56, 3.39, 39.81], [-4.2, 5.06, 39.81], [-2.09, 5.06, 38.89], [-4.67, 5.06, 37.55], [-5.92, 3.39, 36.63], [-2.56, 5.06, 36.63], [-7.17, -1.59, 35.71], [-3.03, 5.06, 34.36], [-4.28, 3.39, 33.44], [-7.64, -1.59, 33.44], [-5.53, 5.06, 32.52], [-1.5, 5.05, 31.18], [-2.74, 3.39, 30.2], [-6.11, 5.05, 30.28], [-4.02, 5.05, 29.31], [-6.73, -1.62, 28.06], [-8.01, 3.35, 27.22], [-4.62, 5.08, 27.16], [-2.53, 5.07, 26.2], [-10.92, 1.74, 50.28], [-12.17, 0.08, 49.29], [-8.89, 1.74, 49.28], [-0.04, 5.07, 48.41], [-9.45, 1.74, 47.08], [-10.73, 0.08, 46.19], [-0.64, 5.06, 46.16], [-11.98, 1.74, 45.24], [-7.95, 1.73, 43.92], [-9.2, 0.07, 43.0], [-12.55, 1.74, 43.0], [-10.45, 1.74, 42.08], [-13.02, 1.73, 40.73], [-0.84, 3.39, 39.81], [-10.92, 1.74, 39.81], [-8.81, 1.74, 38.89], [-11.39, 1.73, 37.55], [-12.64, 0.07, 36.63], [-9.28, 1.74, 36.63], [-0.46, 5.06, 35.71], [-9.75, 1.73, 34.36], [-11.0, 0.07, 33.44], [-0.92, 5.06, 33.44], [-12.25, 1.74, 32.52], [-8.21, 1.73, 31.18], [-9.46, 0.07, 30.21], [-12.82, 1.74, 30.28], [-10.73, 1.73, 29.32], [-0.01, 5.06, 28.07], [-1.3, 3.4, 27.23], [-11.35, 1.73, 27.17], [-9.27, 1.7, 26.15]], "largest_force_eV_per_A": 0.03}, "notes_on_the_results": {"warnings": ["The interface has rearranged, moving an atom of F in CaF₂ by 2.8 Å. The work includes that, and another search could end elsewhere."]}, "run_times": ["structure search with the learned potential PET-MAD and D3 (254 atoms): 814 s on 16 vCPUs (AMD EPYC).", "r²SCAN+rVV10 potentials and edges of a bulk crystal in our DFT code, 2 runs (3 to 4 atoms): 8 to 9 s each on 16 vCPUs (Intel Xeon).", "HSE06 band edges of a bulk crystal in our DFT code, 2 runs (3 to 4 atoms): 5 to 8 s each on 16 vCPUs (Intel Xeon).", "r²SCAN+rVV10 relaxation of a slab in our DFT code, 3 runs (126 to 254 atoms): 180 to 2,229 s each on 16 vCPUs (AMD EPYC, Intel Xeon).", "r²SCAN+rVV10 single point of a slab in our DFT code, 3 runs (126 to 254 atoms): 107 to 479 s each on 16 vCPUs (AMD EPYC, Intel Xeon)."]}